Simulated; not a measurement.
{"formula": "TlSr2ScO5", "space_group": "Ima2", "property": "band gap", "method": {"name": "HSE06, without phonons or spin–orbit coupling, but for the values that name the coupling", "program": "dft", "known_error": "In our tests on 150 semiconductors to which it gave 1 to 4 eV, HSE06 missed the measured gap by 0.3 eV on average, and was up to about 1 eV too narrow in ionic ones."}, "notes": ["The change that spin–orbit coupling makes to the gap is from HSE06 made self-consistent with it."], "structure": {"cell": {"a": 16.389, "b": 5.889, "c": 5.741}, "sites": [["Tl", "4b", 0.25, 0.0455, 0], ["Sr", "8c", 0.1045, 0.5157, 0.0292], ["Sc", "4a", 0, 0, 0.0363], ["O", "4b", 0.25, 0.0906, 0.6088], ["O", "8c", 0.0107, 0.2468, 0.7853], ["O", "8c", 0.1306, 0.5618, 0.5634]], "relaxed_in": "r²SCAN", "starting_structure": "a guess, made by putting other elements into another crystal's structure, and relaxing or resizing it with learned potentials"}, "values": {"band_gap_eV": 2.38, "gap_type": "direct", "valence_top_at": "Γ", "conduction_bottom_at": "Γ", "least_direct_gap_eV": 2.38, "band_gap_with_spin_orbit_eV": 2.41, "least_direct_gap_with_spin_orbit_eV": 2.41}, "ground_state": {"method": "r²SCAN", "program": "dft", "energy_above_hull_meV_per_atom": 0, "band_gap_eV": 1.38, "band_gap_with_spin_orbit_eV": 1.4, "magnetic_order": "none"}, "run_times": {"this_property": ["HSE06 single point with band energies, 2 runs (18 atoms, bands at 1 k-point): 14 s (15 k-points) and 28 s (64 k-points) on 16 vCPUs (AMD EPYC).", "HSE06+SOC single point with band energies (18 atoms, 15 k-points, bands at 1 k-point): 53 s on 16 vCPUs (AMD EPYC).", "Together these used 25 vCPU-minutes."]}}